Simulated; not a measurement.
{"material": "Pnma SrCaSn(101) on Cmce Ta₃I₇(110)", "family": "junctions of semiconductors and insulators", "design": {"substrate": "Ta3I7", "film": "SrCaSn", "fit": 1}, "method": "One abrupt interface between two stoichiometric slabs in vacuum, at 0 K, with the film strained to the substrate. Indices are on the axes of each space group's standard setting. Each crystal was relaxed beforehand in r²SCAN+rVV10 in VASP. The learned potential PET-MAD ranked its faces and endings, and with D3 chose the arrangement, and but for magnetic metals and some other magnets set the film's thinning and inner displacements and each slab's far face, which DFT holds as they are. r²SCAN+rVV10 in our DFT code (PAW, 480 eV, dipole correction) relaxed up to 6 Å on each side of the interface, and the same atoms of each slab alone, for up to three pairs of endings. The values are those of the pair with the highest work of separation less the cost of its two cuts, which is the potential's less what the bare slabs gain in DFT. Band edges are those of the unstrained bulk crystals in HSE06, plus any spin–orbit shift from r²SCAN in VASP, lined up by the atoms' potentials in each slab's middle, and followed to the interface along any field there.", "check_against_measurements": {"summary": "The valence offsets were compared with published measurements on 103 pairs, whatever face was measured, and the conduction offsets on 40, many of them derived from measured gaps. They were 0.91 and 0.93 eV off (root mean square). Half of the valence offsets were within 0.38 eV, but 19 missed by over 1 eV, and the worst by 3.9 eV. Sorted afterwards, those with a face that is said to be made neutral by a partly filled plane, or with a warning of a field, did no better than predicting no change, and those with a gap of over 6 eV were about 1.2 eV off. The work and the dipole are unchecked. About a fifth of the library was added after this comparison: most of its magnets, ordered alloys and semimetals, every crystal of over 24 atoms, and those with Pr, Nd or a noble gas.", "properties": {"valence offset": {"bar": "missed, with a mean error in a change of 0.92 eV, against a bar of 0.35 and 1.76 for predicting no change", "least_change_taken_as_resolved": "0.95 eV"}, "conduction offset": {"bar": "missed, with a mean error in a change of 0.70 eV, against a bar of 0.35 and 1.42 for predicting no change", "least_change_taken_as_resolved": "0.95 eV"}}}, "warnings": ["Only those faces of Ta₃I₇ that have small cells were tried, so it may have one of lower energy.", "Nothing tests how far the two crystals would react in time, or whether this interface could be grown. Other faces, endings or oxygen contents can give very different values."], "caution": "Some of these results are doubtful; see the notes after them.", "substrate": {"formula": "Ta3I7", "space_group": "Cmce", "lattice_lengths_A": [15.132, 14.595, 12.597], "face": "(110)", "cells_in_the_ending": 1, "outer_planes_before_relaxing": "I, I at 1.0 Å, I at 1.4 Å, TaI at 2.2 Å (the cut goes through a plane of TaI₂, and leaves it partly filled, with I)", "on_the_relaxed_bare_face": "each element's outermost atom lies at a depth of 0.0 Å for I and 2.2 Å for Ta", "hse06_gap_eV": 1.24, "r2scan_rvv10_gap_without_spin_orbit_coupling_eV": 0.93, "spin_orbit_coupling_included": true, "bare_ionisation_energy_eV": 5.18, "bare_electron_affinity_eV": 3.93}, "film": {"formula": "SrCaSn", "space_group": "Pnma", "lattice_lengths_A": [8.417, 5.141, 9.607], "face": "(101)", "cells_in_the_ending": 1, "outer_planes_before_relaxing": "SrSn, Sr at 0.3 Å, Ca at 0.8 Å, Sn at 1.4 Å", "on_the_relaxed_bare_face": "each element's outermost atom lies at a depth of 0.0 Å for Sr, 0.3 Å for Sn and 0.8 Å for Ca", "note": "The lattice lengths are the unstrained crystal's, and the bare levels the strained film's.", "hse06_gap_eV": 0.62, "r2scan_rvv10_gap_without_spin_orbit_coupling_eV": 0.57, "spin_orbit_coupling_included": true, "bare_ionisation_energy_eV": 3.18, "bare_electron_affinity_eV": 2.56}, "fit": "2 cells of SrCaSn(101) on 1 of Ta₃I₇(110), with [010] along [1-10], in 132.4 Å² and 196 atoms; the film is strained by +2.2% and −1.4% in the plane and −0.3% along its normal", "values": {"valence_offset_eV": 0.49, "conduction_offset_eV": -0.14, "work_of_separation_J_per_m2": 0.75, "shortest_distance_across_A": 2.77, "interface_dipole_eV": -1.51, "alignment": "between types I and II, as the two conduction edges are nearly level"}, "standard_errors": {}, "definitions": {"valence_offset_eV": "The film's valence edge less the substrate's.", "conduction_offset_eV": "The film's conduction edge less the substrate's.", "work_of_separation_J_per_m2": "The energy to part the interface into two relaxed slabs, with the film still strained.", "shortest_distance_across_A": "The shortest distance between an atom of the substrate and one of the film.", "interface_dipole_eV": "How far joining raises the film's levels against the substrate's, from where a common vacuum level puts them."}, "search": ["the learned potential PET-MAD, with D3's dispersion, relaxed 32 placings of 2 pairs of endings, and has a work of separation of 0.80 J/m² for this one", "Ta₃I₇ ends, before relaxing and in one cell of its face, in I, I at 1.0 Å, I at 1.4 Å, TaI at 2.2 Å (the cut goes through a plane of TaI₂, and leaves it partly filled, with I)", "SrCaSn ends, before relaxing and in one cell of its face, in SrSn, Sr at 0.3 Å, Ca at 0.8 Å, Sn at 1.4 Å"], "other_endings": ["in the same DFT with Ta₃I₇ ending in I, I at 0.4 Å, I at 1.4 Å, I at 1.8 Å (the cut goes through a plane of TaI₃, and leaves it partly filled, with I), which ranks 0.27 J/m² behind: valence offset +0.76 eV, conduction offset +0.14 eV, dipole −1.85 eV and work of separation 0.50 J/m², with a bare ionisation energy of 5.79 eV for Ta₃I₇ and Ca–I nearest across (its joined cell's furthest atom, of I, moved 1.41 Å; less sure, for a rearranged joined cell)"], "bonding": "shortest distance across 2.77 Å (Sn–Ta, the film's atom first); contacts within 1.17 times their covalent radii and 0.7 Å of both atoms' shortest: Sn–Ta 0.8 per nm² at 2.77 Å, Sr–I 6.0 per nm² at 3.11–3.59 Å, Ca–I 4.5 per nm² at 3.25–3.57 Å", "structure": {"cell_A": [[10.512, 0.0, 0.0], [0.0, 12.597, 0.0], [0.0, 0.0, 67.2]], "symbols": "I I I Ta I I I Ta Ta I I Ta Ta I I I I Ta I I I I Ta I I I I Ta Ta I I Ta Ta I I I I Ta I I I I Ta I I I I Ta Ta I I Ta Ta I I I I Ta I I I I Ta I I I I Ta Ta I I Ta Ta I I I I Ta I I I I Ta I I I I Ta Ta I I Ta Ta I I I Ta I I I Sn Sr Sr Ca Sn Ca Ca Sn Ca Sr Sr Sn Sn Sr Sr Ca Sn Ca Ca Sn Ca Sr Sr Sn Sn Sr Sr Ca Sn Ca Ca Sn Ca Sr Sr Sn Sn Sr Sr Ca Sn Ca Ca Sn Ca Sr Sr Sn Sn Sr Sr Ca Sn Ca Ca Sn Ca Sr Sr Sn Sn Sr Sr Ca Sn Ca Ca Sn Ca Sr Sr Sn Sn Sr Sr Ca Sn Ca Ca Sn Ca Sr Sr Sn Sn Sr Sr Ca Sn Ca Ca Sn Ca Sr Sr Sn", "substrate_atoms": 100, "positions_from_the_learned_potential_A": [[5.29, 6.06, 7.47], [8.99, 6.2, 8.48], [6.57, 9.34, 8.9], [6.74, 5.05, 9.65], [4.86, 2.96, 9.72], [10.2, 9.4, 10.03], [2.55, 6.14, 10.09], [5.14, 7.24, 10.11], [7.92, 7.66, 10.71], [8.52, 3.25, 10.84], [3.88, 9.34, 11.49], [4.52, 4.98, 11.72], [7.27, 5.38, 12.32], [9.86, 6.45, 12.35], [2.06, 3.14, 12.32], [7.57, 9.65, 12.66], [10.32, 0.17, 12.75], [5.63, 7.64, 12.86], [5.84, 3.27, 13.51], [3.57, 0.0, 13.76], [3.4, 6.3, 13.92], [1.12, 9.57, 14.15], [1.33, 1.32, 14.81], [7.18, 6.47, 14.9], [9.9, 3.35, 15.04], [4.91, 9.45, 15.31], [7.61, 0.18, 15.35], [10.21, 11.68, 15.35], [2.42, 11.27, 15.95], [3.07, 3.03, 16.18], [8.96, 9.57, 16.73], [9.61, 1.32, 16.96], [1.82, 0.92, 17.56], [4.42, 12.42, 17.57], [7.12, 3.15, 17.6], [2.13, 9.25, 17.88], [4.85, 6.12, 18.01], [0.19, 11.27, 18.1], [0.4, 3.03, 18.76], [8.63, 6.3, 19.01], [8.47, 0.0, 19.16], [6.18, 9.33, 19.41], [6.39, 4.97, 20.06], [1.74, 12.42, 20.16], [4.46, 2.95, 20.29], [9.98, 9.45, 20.57], [2.16, 6.12, 20.6], [4.76, 7.22, 20.6], [7.49, 7.62, 21.2], [8.14, 3.27, 21.43], [3.51, 9.33, 21.98], [4.16, 4.97, 22.21], [6.89, 5.38, 22.81], [9.49, 6.47, 22.82], [1.67, 3.15, 22.85], [7.19, 9.65, 23.13], [9.91, 0.18, 23.26], [5.26, 7.62, 23.35], [5.47, 3.27, 24.01], [3.18, 0.0, 24.26], [3.02, 6.3, 24.41], [0.74, 9.57, 24.66], [0.95, 1.32, 25.32], [6.8, 6.47, 25.41], [9.52, 3.35, 25.54], [4.53, 9.45, 25.82], [7.23, 0.18, 25.85], [9.83, 11.68, 25.86], [2.04, 11.27, 26.45], [2.69, 3.03, 26.68], [8.58, 9.57, 27.24], [9.23, 1.32, 27.47], [1.44, 0.92, 28.06], [4.04, 12.42, 28.07], [6.74, 3.15, 28.1], [1.75, 9.25, 28.38], [4.47, 6.12, 28.51], [10.33, 11.27, 28.61], [0.03, 3.04, 29.24], [8.28, 6.39, 29.49], [8.07, 0.01, 29.65], [5.57, 9.33, 30.01], [6.11, 4.92, 30.5], [1.36, 12.42, 30.68], [4.2, 2.8, 30.68], [9.52, 9.57, 31.12], [1.88, 5.74, 31.28], [4.41, 7.04, 31.19], [7.1, 7.67, 31.69], [7.97, 3.25, 31.87], [2.86, 9.04, 32.9], [4.12, 4.73, 32.7], [6.73, 5.42, 33.16], [9.19, 6.82, 33.43], [0.58, 1.78, 34.7], [6.51, 9.74, 33.62], [4.94, 7.29, 33.89], [4.56, 2.22, 34.28], [2.63, 5.69, 34.93], [8.0, 4.03, 35.52], [2.98, 12.07, 59.42], [5.61, 9.7, 59.73], [2.97, 2.73, 59.25], [5.61, 5.79, 58.95], [2.98, 7.36, 58.44], [5.61, 0.28, 57.99], [2.98, 10.2, 56.96], [5.61, 3.3, 56.85], [2.98, 5.04, 56.19], [5.61, 7.67, 55.66], [2.98, 1.06, 55.44], [5.61, 11.04, 55.3], [2.98, 6.63, 53.4], [5.61, 3.97, 53.37], [2.98, 10.06, 53.12], [5.61, 0.13, 52.65], [2.98, 1.86, 52.07], [5.61, 7.46, 51.75], [2.98, 4.77, 50.74], [5.61, 10.37, 50.42], [2.98, 12.11, 49.85], [5.61, 2.18, 49.37], [2.98, 8.27, 49.12], [5.61, 5.61, 49.09], [2.98, 1.16, 47.09], [5.61, 11.09, 47.06], [2.98, 4.59, 46.81], [5.61, 7.25, 46.34], [2.98, 8.99, 45.76], [5.61, 1.99, 45.44], [2.98, 11.9, 44.43], [5.61, 4.9, 44.11], [2.98, 6.64, 43.53], [5.61, 9.31, 43.06], [2.98, 2.8, 42.81], [5.61, 0.14, 42.78], [3.04, 8.39, 40.97], [5.66, 5.66, 40.75], [3.0, 11.79, 40.36], [5.62, 1.79, 39.86], [2.95, 3.54, 39.32], [5.63, 9.26, 39.19], [2.99, 6.67, 38.3], [5.6, 12.05, 37.71], [2.85, 1.06, 36.87], [5.13, 4.19, 36.7], [2.85, 9.82, 36.2], [5.62, 7.53, 36.66], [8.24, 12.07, 59.42], [0.36, 9.7, 59.73], [8.23, 2.73, 59.25], [0.35, 5.79, 58.95], [8.24, 7.36, 58.44], [0.35, 0.28, 57.99], [8.24, 10.2, 56.96], [0.35, 3.3, 56.85], [8.24, 5.04, 56.19], [0.35, 7.67, 55.66], [8.24, 1.06, 55.44], [0.36, 11.04, 55.3], [8.24, 6.63, 53.4], [0.36, 3.97, 53.37], [8.24, 10.06, 53.12], [0.35, 0.13, 52.65], [8.24, 1.86, 52.07], [0.36, 7.46, 51.75], [8.24, 4.77, 50.74], [0.35, 10.37, 50.42], [8.24, 12.11, 49.85], [0.35, 2.18, 49.37], [8.24, 8.27, 49.12], [0.35, 5.61, 49.09], [8.24, 1.16, 47.09], [0.36, 11.09, 47.06], [8.24, 4.59, 46.81], [0.35, 7.25, 46.34], [8.24, 8.99, 45.76], [0.36, 1.99, 45.44], [8.24, 11.9, 44.43], [0.35, 4.9, 44.11], [8.24, 6.64, 43.53], [0.35, 9.31, 43.06], [8.24, 2.8, 42.81], [0.35, 0.14, 42.78], [8.21, 8.3, 40.87], [0.27, 5.7, 40.7], [8.21, 11.79, 40.38], [0.34, 1.78, 40.01], [8.26, 3.49, 39.49], [0.37, 9.25, 39.39], [8.14, 6.36, 38.06], [0.33, 11.97, 37.96], [8.33, 1.18, 36.99], [0.42, 4.09, 36.94], [8.4, 9.77, 36.31], [0.3, 7.42, 37.02]], "relaxed_positions_A": [[5.29, 6.06, 7.47], [8.99, 6.2, 8.48], [6.57, 9.34, 8.9], [6.74, 5.05, 9.65], [4.86, 2.96, 9.72], [10.2, 9.4, 10.03], [2.55, 6.14, 10.09], [5.14, 7.24, 10.11], [7.92, 7.66, 10.71], [8.52, 3.25, 10.84], [3.88, 9.34, 11.49], [4.52, 4.98, 11.72], [7.27, 5.38, 12.32], [9.86, 6.45, 12.35], [2.06, 3.14, 12.32], [7.57, 9.65, 12.66], [10.32, 0.17, 12.75], [5.63, 7.64, 12.86], [5.84, 3.27, 13.51], [3.57, 0.0, 13.76], [3.4, 6.3, 13.92], [1.12, 9.57, 14.15], [1.33, 1.32, 14.81], [7.18, 6.47, 14.9], [9.9, 3.35, 15.04], [4.91, 9.45, 15.31], [7.61, 0.18, 15.35], [10.21, 11.68, 15.35], [2.42, 11.27, 15.95], [3.07, 3.03, 16.18], [8.96, 9.57, 16.73], [9.61, 1.32, 16.96], [1.82, 0.92, 17.56], [4.42, 12.42, 17.57], [7.12, 3.15, 17.6], [2.13, 9.25, 17.88], [4.85, 6.12, 18.01], [0.19, 11.27, 18.1], [0.4, 3.03, 18.76], [8.63, 6.3, 19.01], [8.47, 0.0, 19.16], [6.18, 9.33, 19.41], [6.39, 4.97, 20.06], [1.74, 12.42, 20.16], [4.46, 2.95, 20.29], [9.98, 9.45, 20.57], [2.16, 6.12, 20.6], [4.76, 7.22, 20.6], [7.49, 7.62, 21.2], [8.14, 3.27, 21.43], [3.51, 9.33, 21.98], [4.16, 4.97, 22.21], [6.89, 5.38, 22.81], [9.49, 6.47, 22.82], [1.67, 3.15, 22.85], [7.19, 9.65, 23.13], [9.91, 0.18, 23.26], [5.26, 7.62, 23.35], [5.47, 3.27, 24.01], [3.18, 0.0, 24.26], [3.02, 6.3, 24.41], [0.74, 9.57, 24.66], [0.95, 1.32, 25.32], [6.8, 6.47, 25.41], [9.52, 3.35, 25.54], [4.53, 9.45, 25.82], [7.23, 0.18, 25.85], [9.83, 11.68, 25.86], [2.04, 11.27, 26.45], [2.69, 3.03, 26.68], [8.58, 9.57, 27.24], [9.23, 1.32, 27.47], [1.44, 0.92, 28.06], [4.04, 12.42, 28.07], [6.74, 3.15, 28.1], [1.75, 9.25, 28.38], [4.47, 6.12, 28.51], [10.33, 11.27, 28.61], [0.03, 3.04, 29.24], [8.28, 6.41, 29.52], [8.08, 0.01, 29.64], [5.58, 9.34, 30.02], [6.1, 4.97, 30.53], [1.35, 12.43, 30.68], [4.22, 2.81, 30.7], [9.53, 9.58, 31.09], [1.89, 5.77, 31.28], [4.41, 7.06, 31.2], [7.1, 7.7, 31.73], [7.93, 3.27, 31.9], [2.82, 9.08, 32.91], [4.1, 4.73, 32.72], [6.66, 5.49, 33.17], [9.19, 6.9, 33.49], [0.54, 1.72, 34.66], [6.49, 9.8, 33.63], [4.91, 7.35, 33.94], [4.52, 2.27, 34.31], [2.61, 5.76, 34.96], [8.01, 4.07, 35.52], [3.0, 12.04, 59.41], [5.63, 9.67, 59.71], [2.99, 2.69, 59.24], [5.63, 5.75, 58.94], [3.0, 7.33, 58.43], [5.63, 0.25, 57.97], [3.0, 10.16, 56.95], [5.63, 3.27, 56.84], [3.0, 5.01, 56.18], [5.63, 7.63, 55.65], [3.0, 1.03, 55.43], [5.63, 11.0, 55.29], [3.0, 6.59, 53.39], [5.63, 3.93, 53.36], [3.0, 10.03, 53.1], [5.63, 0.09, 52.63], [3.0, 1.83, 52.06], [5.63, 7.43, 51.73], [3.0, 4.74, 50.73], [5.63, 10.34, 50.41], [3.0, 12.08, 49.83], [5.63, 2.15, 49.36], [3.0, 8.24, 49.11], [5.63, 5.58, 49.08], [3.0, 1.12, 47.08], [5.63, 11.06, 47.05], [3.0, 4.56, 46.79], [5.63, 7.22, 46.32], [3.0, 8.96, 45.75], [5.63, 1.96, 45.42], [3.0, 11.87, 44.42], [5.63, 4.87, 44.1], [3.0, 6.61, 43.52], [5.63, 9.27, 43.05], [3.0, 2.77, 42.8], [5.63, 0.11, 42.77], [3.06, 8.34, 40.88], [5.64, 5.63, 40.76], [3.03, 11.77, 40.39], [5.61, 1.76, 39.9], [2.95, 3.49, 39.34], [5.66, 9.24, 39.14], [3.02, 6.58, 38.23], [5.61, 12.05, 37.68], [2.85, 1.02, 36.85], [5.18, 4.07, 36.81], [2.79, 9.84, 36.21], [5.68, 7.46, 36.6], [8.26, 12.04, 59.41], [0.38, 9.67, 59.71], [8.24, 2.69, 59.24], [0.37, 5.75, 58.94], [8.25, 7.33, 58.43], [0.37, 0.25, 57.97], [8.26, 10.16, 56.95], [0.37, 3.27, 56.84], [8.25, 5.01, 56.18], [0.37, 7.63, 55.65], [8.26, 1.03, 55.43], [0.37, 11.0, 55.29], [8.26, 6.59, 53.39], [0.37, 3.93, 53.36], [8.26, 10.03, 53.1], [0.37, 0.09, 52.63], [8.26, 1.83, 52.06], [0.37, 7.43, 51.73], [8.25, 4.74, 50.73], [0.37, 10.34, 50.41], [8.26, 12.08, 49.83], [0.37, 2.15, 49.36], [8.26, 8.24, 49.11], [0.37, 5.58, 49.08], [8.26, 1.12, 47.08], [0.37, 11.06, 47.05], [8.26, 4.56, 46.79], [0.37, 7.22, 46.32], [8.26, 8.96, 45.75], [0.37, 1.96, 45.42], [8.25, 11.87, 44.42], [0.37, 4.87, 44.1], [8.26, 6.61, 43.52], [0.37, 9.27, 43.05], [8.26, 2.77, 42.8], [0.37, 0.11, 42.77], [8.25, 8.26, 40.79], [0.32, 5.65, 40.69], [8.23, 11.79, 40.38], [0.36, 1.75, 40.01], [8.25, 3.42, 39.49], [0.41, 9.27, 39.35], [8.12, 6.27, 38.06], [0.33, 11.97, 37.92], [8.34, 1.14, 36.91], [0.44, 3.99, 36.96], [8.39, 9.72, 36.31], [0.27, 7.37, 37.04]], "largest_force_eV_per_A": 0.041}, "notes_on_the_results": {"warnings": ["Ta₃I₇'s bare levels, and so the dipole, are those of its partly filled plane, and may be far from a real surface's. So may the line-up, where the crystals hardly bond.", "The joined cell has next to no gap in r²SCAN, so the offsets depend on how the states there are filled.", "The joined cell has rearranged, moving an atom of I in Ta₃I₇ by 2.9 Å, and another search could end elsewhere.", "The crystals have begun to react or mix, and the values include that. These atoms have lost at least half of their shortest bonds to their own crystal, and are bonded to the other: 3 I of Ta₃I₇ (from Ta to Sr)."]}, "run_times": ["structure search with the learned potential PET-MAD and D3 (196 atoms): 410 s on 16 vCPUs (AMD EPYC).", "r²SCAN+rVV10 potentials and edges of a bulk crystal in our DFT code, 2 runs (12 to 40 atoms): 11 to 30 s each on 16 vCPUs (AMD EPYC, Intel Xeon).", "HSE06 band edges of a bulk crystal in our DFT code (40 atoms): 36 s on 60 vCPUs (AMD EPYC).", "HSE06 band edges of a bulk crystal in our DFT code (12 atoms): 14 s on 16 vCPUs (AMD EPYC).", "r²SCAN+rVV10 relaxation of a slab in our DFT code, 5 runs (96 to 196 atoms): 199 to 1,886 s each on 16 vCPUs (AMD EPYC).", "r²SCAN+rVV10 single point of a slab in our DFT code, 5 runs (96 to 196 atoms): 104 to 727 s each on 16 vCPUs (AMD EPYC, Intel Xeon)."]}